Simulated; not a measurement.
{"property": "how strain changes a point defect's energies", "host": "α-Al2O3", "formula": "Al2O3", "defect": "Zr on a site of Al paired with an interstitial H", "symbol": "Zr_Al–H_i", "method": "Plane-wave PAW DFT, in a supercell of 190 sites with one k-point away from Γ, Gaussian smearing of 0.01 eV and no symmetry, at 0 K and without vibrations, dispersion or spin–orbit coupling. Each charge starts from its own lowest site, structure and spin, which a search of many sites, rebonded shapes and random moves had found in r²SCAN and HSE06, without strain and with an older build. HSE06 relaxed the atoms to 0.005 eV/Å without strain, and to 0.01 at each strain of the series. DD-r²SCAN and r²SCAN each moved the atoms again, without strain. Each method has its own lattice and elastic constants, and its cutoff's middle is 510 eV in HSE06, 570 eV in DD-r²SCAN and 570 eV in r²SCAN. DD-r²SCAN is a dielectric-dependent global hybrid on r²SCAN, whose 32.2% of exact exchange is the inverse of r²SCAN's optical permittivity. G₀W₀ gives only the slope of the host's gap, on r²SCAN's orbitals and lattice and among 4×4×4 k-points. Each relaxed cell was searched for lower electronic states, with an open shell's net spin held. A strained one starts from the unstrained structure and magnetic order, so another form may come lower under strain. Dipoles come from the stress less the perfect supercell's, averaged over the defect's own symmetry. Charged formation energies have Kumagai and Oba's correction, with r²SCAN's static permittivity and its slope in the strain. Their dipoles take the band edge's own slope, in place of the program's estimated offset.", "known_error": "Against measurements, and as a share of their mean size, HSE06 missed the volumes of 12 dopants in Si, Ge, GaAs and diamond by 20% on average, the pressure shifts of 16 levels in Si, Ge, GaAs and InP by 19%, and the traceless dipoles of 6 defects in Si and diamond by 26%, with every clear sign right. Most of those levels' shifts are largely the band's own. No other host was checked, and so no oxide or nitride.", "definitions": "Strain and stress are positive in tension. The conventional cell's a lies along x and its b in the plane of x and y, and tensors are listed as xx, yy, zz, yz, xz and xy. The elastic dipole is minus the formation energy's slope in the strain, with the atoms' chemical potentials fixed. The relaxation volume is that energy's slope in the pressure, where 1 Å³ is 6.24 meV/GPa. It's the crystal's change of volume at a fixed number of sites. An atom's listed neighbours are only its nearest, and may leave out bonds that are over about a tenth longer. A charged defect's values depend on where its electrons go, and have the Fermi level tied to the valence band's top unless they name the conduction band. Where a strain splits either edge, dipoles and slopes take its mean, while the series takes the highest valence state and the lowest conduction one. Under biaxial strain the crystal is a film on the named plane with a free face, and under uniaxial stress a bar along the named direction with free sides, both by linear elasticity. Slopes are for the printed orientation under each equivalent plane or direction. The series takes at each sign the one that lowers the energy most, as if the defect could turn. Each charge is oriented and turned by itself, so the difference of two charges' printed slopes needn't be a level's. The values hold only for the printed form and its copies under the host's symmetry. Any form on an unlike site or along an unlike bond wasn't strained, though it can lie close in energy and have slopes of the other sign.", "notes": ["At the charge +2: In the search this pair lay above its separated parts at every Fermi level, so it isn't bound, and would last only while they can't move.", "By the search it can also take the charge -2, at which it wasn't strained.", "All the methods share a supercell and k-point that needn't have the host's symmetry. Where an unpaired electron has nearly equal orbitals to choose from, that can pick one or turn the dipole."], "host_crystal": {"space_group": "R-3c", "a_b_c_Å": {"HSE06": [4.753, 4.753, 12.98], "DD-r²SCAN": [4.719, 4.719, 12.89], "r²SCAN": [4.759, 4.759, 12.996]}, "volume_per_atom_Å3": {"HSE06": 8.46, "DD-r²SCAN": 8.29, "r²SCAN": 8.5}, "bulk_modulus_GPa": {"HSE06": 258, "DD-r²SCAN": 277, "r²SCAN": 255}, "elastic_constants_in_HSE06_GPa": {"C11": 500, "C12": 166, "C13": 121, "C14": 21, "C24": -21, "C33": 503, "C44": 150, "C56": 21, "C66": 167}, "band_gap_eV": {"HSE06": 8.17, "DD-r²SCAN": 10.51, "r²SCAN": 7.15}, "gap_under_pressure_meV_per_GPa": {"HSE06": 51.3, "DD-r²SCAN": 50.2, "r²SCAN": 49.6, "G₀W₀": 56.8}, "dipole_to_add_per_unit_charge_for_the_conduction_band_in_HSE06_eV": [17.6, 17.6, 5.3, 0.0, 0.0, 0.0]}, "states": [{"charge": 2, "net_spin_μB": 0, "structure_in_HSE06": {"point_group_within_0.1_Å": "1", "in_words": "One H lies between the sites, with 1 O at 0.98 Å. One Zr has 6 O at 1.90 to 2.26 Å, and lies 0.25 Å from a site of Al, which in the perfect crystal has 6 neighbours at a mean 1.91 Å. One Al lies between the sites, with 3 O at 1.79 to 1.80 Å, 3 O at 1.99 to 2.02 Å and 1 Al at 2.48 Å. A site of Al, which in the perfect crystal has 6 neighbours at a mean 1.91 Å, is empty, with 6 O at 1.85 to 2.07 Å from its middle.", "nearest_atoms_Å": ["Al -0.02 -0.33 1.50", "H 0.09 -1.58 -0.67", "Zr -0.04 2.23 -0.73", "O 0.69 -1.71 -1.44", "O -0.90 -1.72 0.74", "O -0.81 1.15 0.88", "O 1.64 -0.41 0.80", "O 0.87 0.79 -1.57", "O 0.66 -1.66 2.82", "O -1.86 2.54 -1.45", "O 0.78 0.96 2.83", "O -1.55 -0.27 2.82", "O 0.93 3.87 -1.44", "O -1.53 -0.28 -1.53", "O 1.45 2.44 0.80", "O -0.82 3.71 0.80", "Al -0.04 -0.32 3.98"]}, "Bader_charges_and_volumes_in_HSE06": "H +0.63 e and 1.2 Å³; Zr +2.72 e and 9.4 Å³; Al +2.58 e and 3.1 Å³; the perfect host's Al +2.59 e and 3.1 Å³; the perfect host's O -1.72 e and 12.0 Å³", "elastic_dipole_eV": {"HSE06": [20.3, 15.6, 42.9, 2.0, 0.3, -3.0], "DD-r²SCAN": [21.8, 16.7, 44.6, 2.0, 0.1, -3.3], "r²SCAN": [20.7, 15.9, 42.9, 1.9, 0.2, -3.2]}, "relaxation_volume_Å3": {"HSE06": 16.7, "DD-r²SCAN": 16.4, "r²SCAN": 17.0}, "relaxation_volume_with_the_Fermi_level_at_the_conduction_band_Å3": {"HSE06": 33.1, "DD-r²SCAN": 32.5, "r²SCAN": 32.9}, "slopes_of_the_formation_energy": {"meV_per_%_of_biaxial_strain": {"(0 0 1)": {"HSE06": -152, "DD-r²SCAN": -170, "r²SCAN": -163}}, "meV_per_%_of_strain_under_uniaxial_stress": {"[1 0 0]": {"HSE06": -80, "DD-r²SCAN": -89, "r²SCAN": -85}, "[0 1 0]": {"HSE06": -74, "DD-r²SCAN": -82, "r²SCAN": -80}, "[1 1 0]": {"HSE06": -6, "DD-r²SCAN": -8, "r²SCAN": -7}}}}, {"charge": 0, "net_spin_μB": 0, "structure_in_HSE06": {"point_group_within_0.1_Å": "3", "in_words": "One H lies between the sites, with 1 Zr at 1.73 Å and 1 Al at 1.80 Å. One Zr has 1 H at 1.73 Å, 3 O at 2.02 Å, 3 O at 2.18 Å and 4 Al at 2.86 to 2.92 Å, and lies 0.20 Å from a site of Al, which in the perfect crystal has 6 neighbours at a mean 1.91 Å.", "nearest_atoms_Å": ["H 0.00 0.00 -0.86", "Zr 0.00 0.00 0.86", "Al 0.00 0.00 -2.66", "O 1.05 1.60 0.22", "O -1.91 0.11 0.22", "O 0.86 -1.71 0.22", "O 1.52 0.04 2.43", "O -0.72 -1.34 2.43", "O -0.80 1.29 2.43", "Al 0.00 0.00 3.72", "Al 0.02 -2.83 1.56", "Al -2.46 1.40 1.56", "Al 2.44 1.43 1.56"]}, "Bader_charges_and_volumes_in_HSE06": "H -0.54 e and 4.6 Å³; Zr +2.53 e and 9.2 Å³", "elastic_dipole_eV": {"HSE06": [25.1, 25.1, 13.9, 0.0, 0.0, 0.0], "DD-r²SCAN": [27.0, 27.0, 15.2, 0.0, 0.0, 0.0], "r²SCAN": [25.4, 25.4, 14.0, 0.0, 0.0, 0.0]}, "relaxation_volume_Å3": {"HSE06": 13.1, "DD-r²SCAN": 13.2, "r²SCAN": 13.4}, "slopes_of_the_formation_energy": {"meV_per_%_of_biaxial_strain": {"(0 0 1)": {"HSE06": -434, "DD-r²SCAN": -466, "r²SCAN": -442}}, "meV_per_%_of_strain_under_uniaxial_stress": {"[1 0 0], [0 1 0], [1 1 0]": {"HSE06": -152, "DD-r²SCAN": -164, "r²SCAN": -156}}}}, {"charge": -1, "net_spin_μB": 1, "structure_in_HSE06": {"point_group_within_0.04_Å": "1", "in_words": "One Zr has 1 H at 1.76 Å, 6 O at 2.07 to 2.22 Å and 4 Al at 2.84 to 2.90 Å, and lies 0.19 Å from a site of Al, which in the perfect crystal has 6 neighbours at a mean 1.91 Å. One H lies between the sites, with 1 Al at 1.69 Å and 1 Zr at 1.76 Å. The host's other largest moves are O by 0.33 Å, O by 0.33 Å and O by 0.31 Å. The largest moments, in μB, are 0.67 on Zr.", "nearest_atoms_Å": ["Zr 0.02 0.00 0.88", "H -0.02 0.00 -0.88", "Al 0.00 -0.01 -2.57", "O 1.10 1.63 0.20", "O 0.88 -1.77 0.19", "O -1.97 0.11 0.23", "O -0.81 1.29 2.47", "O 1.55 0.03 2.49", "O -0.74 -1.35 2.46", "Al 0.00 -0.02 3.72", "Al 2.42 1.40 1.57", "Al 0.01 -2.81 1.56", "Al -2.44 1.38 1.56"]}, "Bader_charges_and_volumes_in_HSE06": "Zr +2.06 e and 10.6 Å³; H -0.62 e and 4.8 Å³", "elastic_dipole_eV": {"HSE06": [33.0, 32.2, 12.1, -0.2, -0.7, -0.5], "DD-r²SCAN": [35.3, 34.6, 13.6, -0.2, -0.7, -0.4], "r²SCAN": [33.3, 32.4, 12.1, -0.2, -0.7, -0.5]}, "relaxation_volume_Å3": {"HSE06": 15.7, "DD-r²SCAN": 15.8, "r²SCAN": 16.0}, "relaxation_volume_with_the_Fermi_level_at_the_conduction_band_Å3": {"HSE06": 7.5, "DD-r²SCAN": 7.8, "r²SCAN": 8.0}, "slopes_of_the_formation_energy": {"meV_per_%_of_biaxial_strain": {"(0 0 1)": {"HSE06": -594, "DD-r²SCAN": -634, "r²SCAN": -600}}, "meV_per_%_of_strain_under_uniaxial_stress": {"[1 0 0]": {"HSE06": -214, "DD-r²SCAN": -229, "r²SCAN": -218}, "[0 1 0]": {"HSE06": -210, "DD-r²SCAN": -225, "r²SCAN": -213}, "[1 1 0]": {"HSE06": -201, "DD-r²SCAN": -217, "r²SCAN": -204}}}}], "levels": [{"transition": "(+2/0)", "above_the_valence_band_eV": {"HSE06": 4.26, "DD-r²SCAN": 5.31, "r²SCAN": 3.36}, "growth_of_its_distance_from_the_valence_band_meV_per_GPa": {"HSE06": -11, "DD-r²SCAN": -10, "r²SCAN": -11}, "growth_of_its_distance_from_the_conduction_band_meV_per_GPa": {"HSE06": 62, "DD-r²SCAN": 60, "r²SCAN": 61}}, {"transition": "(0/-1)", "above_the_valence_band_eV": {"HSE06": 6.99, "DD-r²SCAN": 8.12, "r²SCAN": 6.25}, "growth_of_its_distance_from_the_valence_band_meV_per_GPa": {"HSE06": 16, "DD-r²SCAN": 16, "r²SCAN": 16}, "growth_of_its_distance_from_the_conduction_band_meV_per_GPa": {"HSE06": 35, "DD-r²SCAN": 34, "r²SCAN": 34}}], "agreement_of_the_methods": "Each of the defect's volumes and slopes has 3 methods. Of the 19 that aren't close to zero, they agree on every sign, and their range is a median 6% of the largest size. They agree on the order of the charges' volumes.", "series_in_HSE06": {"hydrostatic_pressure": {"volume_change_%": [-1.5, 0.0, 1.5], "pressure_GPa": [3.99, 0.0, -3.74], "band_gap_eV": [8.369, 8.17, 7.973], "charge_+2": {"change_in_formation_energy_meV": [403, 0, -399], "the_same_at_the_conduction_band_meV": [801, 0, -793], "mean_distance_from_H_to_its_1_nearest_O_Å": [0.98, 0.979, 0.979], "mean_distance_from_Zr_to_its_4_nearest_O_Å": [1.993, 2.001, 2.009]}, "charge_0": {"change_in_formation_energy_meV": [322, 0, -311], "mean_distance_from_H_to_its_1_nearest_Zr_Å": [1.719, 1.725, 1.731], "mean_distance_from_Zr_to_its_1_nearest_H_Å": [1.719, 1.725, 1.731]}, "charge_-1": {"change_in_formation_energy_meV": [384, 0, -374], "mean_distance_from_Zr_to_its_1_nearest_H_Å": [1.756, 1.763, 1.771], "mean_distance_from_H_to_its_1_nearest_Al_Å": [1.681, 1.685, 1.688]}, "(+2/0)_above_the_valence_band_eV": [4.216, 4.302], "(0/-1)_above_the_valence_band_eV": [7.054, 6.991, 6.928]}, "biaxial_strain_on_(0 0 1)": {"strain_%": [-2.0, -1.0, 0.0, 1.0, 2.0], "stress_GPa": [-13.01, -6.29, 0.0, 5.88, 11.37], "volume_change_per_unit_strain": 1.52, "band_gap_eV": [8.594, 8.408, 8.17, 7.843, 7.519], "rise_of_the_valence_top_beyond_its_mean_slope_meV": [222, 88, 0, -2, -6], "charge_+2": {"change_in_formation_energy_meV": [743, 325, 0, -155, -315], "the_same_at_the_conduction_band_meV": [1591, 801, 0, -809, -1617], "mean_distance_from_H_to_its_1_nearest_O_Å": [0.976, 0.978, 0.979, 0.981, 0.981], "mean_distance_from_Zr_to_its_4_nearest_O_Å": [1.983, 1.992, 2.001, 2.01, 2.019]}, "charge_0": {"change_in_formation_energy_meV": [887, 439, 0, -429, -847], "mean_distance_from_H_to_its_1_nearest_Zr_Å": [1.715, 1.72, 1.725, 1.729, 1.732], "mean_distance_from_Zr_to_its_1_nearest_H_Å": [1.715, 1.72, 1.725, 1.729, 1.732]}, "charge_-1": {"change_in_formation_energy_meV": [988, 511, 0, -584, -1153], "mean_distance_from_Zr_to_its_1_nearest_H_Å": [1.763, 1.763, 1.763, 1.763, 1.763], "mean_distance_from_H_to_its_1_nearest_Al_Å": [1.748, 1.713, 1.685, 1.663, 1.644]}, "(0/-1)_above_the_valence_band_eV": [7.092, 7.064, 6.991, 6.836, 6.685]}, "uniaxial_stress_along_[1 0 0]_unless_another_is_named": {"strain_%": [-1.0, 0.0, 1.0], "stress_GPa": [-4.3, 0.0, 4.23], "volume_change_per_unit_strain": 0.53, "band_gap_eV": [8.242, 8.17, 8.053], "rise_of_the_valence_top_beyond_its_mean_slope_meV": [40, 0, 0], "charge_+2": {"direction": ["[1 1 0]", null, "[1 0 0]"], "change_in_formation_energy_meV": [82, 0, -80], "the_same_at_the_conduction_band_meV": [226, 0, -314], "mean_distance_from_H_to_its_1_nearest_O_Å": [0.979, 0.979, 0.98], "mean_distance_from_Zr_to_its_4_nearest_O_Å": [1.996, 2.001, 2.004]}, "charge_0": {"change_in_formation_energy_meV": [152, 0, -152], "mean_distance_from_H_to_its_1_nearest_Zr_Å": [1.723, 1.725, 1.726], "mean_distance_from_Zr_to_its_1_nearest_H_Å": [1.723, 1.725, 1.726]}, "charge_-1": {"direction": ["[1 1 0]", null, "[1 0 0]"], "change_in_formation_energy_meV": [160, 0, -217], "mean_distance_from_Zr_to_its_1_nearest_H_Å": [1.763, 1.763, 1.763], "mean_distance_from_H_to_its_1_nearest_Al_Å": [1.695, 1.685, 1.677]}, "(0/-1)_above_the_valence_band_eV": [7.0, 6.991, 6.926]}}, "run_times": ["HSE06 relaxation and search for lower states of the perfect supercell, in the DFT code (190 atoms): 35 s on one H200.", "HSE06 relaxation and search for lower states, in the DFT code, 3 runs (191 atoms): 30 to 61 s each on one H100.", "HSE06 relaxations and searches for lower states under strain of the perfect supercell, in the DFT code (190 atoms): 43 s on one H100.", "HSE06 relaxations and searches for lower states under strain of the perfect supercell, in the DFT code, 3 runs (190 atoms): 38 to 74 s each on one H200.", "HSE06 relaxations and searches for lower states under strain, in the DFT code, 3 runs (191 atoms): 152 to 391 s each on one H100.", "DD-r²SCAN relaxation and search for lower states of the perfect supercell, in the DFT code (190 atoms): 36 s on one H200.", "DD-r²SCAN relaxation and search for lower states, in the DFT code, 3 runs (191 atoms): 37 to 94 s each on one H100.", "r²SCAN relaxation and search for lower states of the perfect supercell, in the DFT code (190 atoms): 118 s on 8 vCPUs (AMD EPYC).", "r²SCAN relaxation and search for lower states, in the DFT code, 3 runs (191 atoms): 170 to 460 s each on 8 vCPUs (AMD EPYC 9755)."]}